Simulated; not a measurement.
{"formula": "Nb3Mn", "space_group": "Cmcm", "property": "magnetic ground state among collinear orders", "method": {"name": "r²SCAN", "program": "dft", "known_error": "On metals of V to Ni other than oxides and halides in our tests, it told rightly whether a magnet has a net moment or is an antiferromagnet in 82 of 96, made strong magnets' net moments 14% too large on average, and gave moments to 13 of 22 that have no magnetic order. Its competing phases and elements may have used any of our builds. Put on one zero, their energies agreed within 0.13 meV per atom in nine of ten, but about one magnetic run in fifty ended in another state."}, "notes": ["The moments are spins alone, and a site's is that within a sphere whose radius is about 0.4 of its atom's shortest bond.", "A label such as Nb2 counts that element's sites, in the structure's order.", "Plain r²SCAN's moments in the antiferromagnetic metals that we tested were about right where the measured ones are large, but 1 to 2 μB too high where those are about 2 μB or less. Plain r²SCAN also gives moments, small or large, to many metals that have no magnetic order."], "caution": "Some of these results are doubtful; see the notes after them.", "structure": {"cell": {"a": 6.419, "b": 9.23, "c": 4.536}, "sites": [["Nb", "4c", 0, 0.1289, 0.25], ["Nb", "8g", 0.2498, 0.8757, 0.25], ["Mn", "4c", 0, 0.6224, 0.25]], "relaxed_in": "r²SCAN", "starting_structure": "a guess, made by putting other elements into a known structure and scaling its cell"}, "values": {"magnetic_order": "antiferromagnetic", "kind_of_order_is_decided_in_this_method": true, "net_moment_μB_per_formula_unit": 0.0, "site_moments_μB": {"Nb2": [0.21, -0.21], "Mn": [3.05, -3.05]}, "list_of_orders": [{"order": "the ground state's order (spins opposed in none of the Mn–Mn pairs at 3.18 Å, none at 4.53 Å, all at 4.58 Å and all at 5.59 Å)", "energy_meV_per_magnetic_atom": -113}, {"order": "spins opposed in none of the Mn–Mn pairs at 3.18 Å, none at 4.53 Å, half at 4.58 Å and half at 5.59 Å", "energy_meV_per_magnetic_atom": -93}, {"order": "spins opposed in half of the Mn–Mn pairs at 3.18 Å, all at 4.53 Å, half at 4.58 Å and all at 5.59 Å", "energy_meV_per_magnetic_atom": -66}, {"order": "spins opposed in half of the Mn–Mn pairs at 3.18 Å, all at 4.53 Å, half at 4.58 Å and half at 5.59 Å", "energy_meV_per_magnetic_atom": -2.0}, {"order": "parallel spins", "energy_meV_per_magnetic_atom": 0}, {"order": "spins opposed in all of the Mn–Mn pairs at 3.18 Å, none at 4.53 Å, none at 4.58 Å and all at 5.59 Å", "energy_meV_per_magnetic_atom": 16.4}]}, "ground_state": {"method": "r²SCAN", "program": "dft", "energy_above_hull_meV_per_atom": 75}, "notes_on_the_results": {"notes": ["By their coarse meshes of k-points, the list's energies can be several meV off.", "Spins are parallel out to 4.54 Å, and opposed in all of the Mn–Mn pairs at 4.58 Å and in all at 5.62 Å. The spins form alternating (100) layers, 3.2 Å apart.", "This is the lowest state found from 16 collinear starts. The list's distances and energies, per Mn, are from rougher runs with fewer k-points, on the structure relaxed from parallel spins. With the two compared states relaxed and with the full k-points, this state lies 117 meV per Mn below parallel spins. The list leaves out further states, from +13.4 up."]}}